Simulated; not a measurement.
{"material": "I-42m Cu₂HgSiTe₄(110) on Pn-3m Cu₂O(110)", "family": "junctions of semiconductors and insulators", "design": {"substrate": "Cu2O", "film": "Cu2HgSiTe4", "fit": 1}, "method": "One abrupt interface between two stoichiometric slabs in vacuum, at 0 K, with the film strained to the substrate. Indices are on the axes of each space group's standard setting. Each crystal was relaxed beforehand in r²SCAN+rVV10 in VASP. The learned potential PET-MAD ranked its faces and endings, and with D3 chose the arrangement, and but for magnetic metals and some other magnets set the film's thinning and inner displacements and each slab's far face, which DFT holds as they are. r²SCAN+rVV10 in our DFT code (PAW, 480 eV, dipole correction) relaxed up to 6 Å on each side of the interface, and the same atoms of each slab alone, for up to three pairs of endings. The values are those of the pair with the highest work of separation less the cost of its two cuts, which is the potential's less what the bare slabs gain in DFT. That pair's bare substrate is then looked up in a table, made once beforehand, of the slabs that this library's calculations relaxed for the same cut of that face. The lowest in the same cell and on the same k-mesh is taken, unless one on another mesh, or in a smaller cell that tiles this one, is clearly lower. Any with more paired anions is passed over. The table's slab is run as it stands, in this cell and on this k-mesh, and here it's 0.24 J/m² lower than the search's own. So the work of separation, the substrate's bare levels and the dipole are that slab's. The bare film is the search's own, and may not be its lowest. The field that carries the joined cell's band edges to the interface is still fitted with the search's own slab. Band edges are those of the unstrained bulk crystals in HSE06, plus any spin–orbit shift, lined up by the atoms' potentials in each slab's middle, and followed to the interface along any field there. The spin–orbit shifts of Cu₂HgSiTe₄ are HSE06's own, on that build. They're how far the whole zone's edges move, against the mean potential, when the coupling is turned on. The spin–orbit shifts of Cu₂O are from r²SCAN in VASP.", "check_against_measurements": {"summary": "The valence offsets were compared with published measurements on 103 pairs, whatever face was measured, and the conduction offsets on 40, many of them derived from measured gaps. They were 0.91 and 0.93 eV off (root mean square). Half of the valence offsets were within 0.38 eV, but 19 missed by over 1 eV, and the worst by 3.9 eV. Sorted afterwards, those with a face that is said to be made neutral by a partly filled plane, or with a warning of a field, did no better than predicting no change, and those with a gap of over 6 eV were about 1.2 eV off. The work and the dipole are unchecked. About a fifth of the library was added after this comparison: most of its magnets, ordered alloys and semimetals, every crystal of over 24 atoms, and those with Pr, Nd or a noble gas.", "properties": {"valence offset": {"bar": "missed, with a mean error in a change of 0.92 eV, against a bar of 0.35 and 1.76 for predicting no change", "least_change_taken_as_resolved": "0.95 eV"}, "conduction offset": {"bar": "missed, with a mean error in a change of 0.70 eV, against a bar of 0.35 and 1.42 for predicting no change", "least_change_taken_as_resolved": "0.95 eV"}}}, "known_limit": "Our DFT code often warns that a k-mesh, which is shifted off Γ, lacks the crystal's symmetry. For 107 bulk crystals with that warning, the HSE06 gaps were within 0.1 eV of VASP's. Its effect on the slabs is untested.", "warnings": ["Nothing tests how far the two crystals would react in time, or whether this interface could be grown. Other faces, endings or oxygen contents can give very different values."], "caution": "Some of these results are doubtful; see the notes after them.", "substrate": {"formula": "Cu2O", "space_group": "Pn-3m", "lattice_lengths_A": [4.24, 4.24, 4.24], "face": "(110)", "cells_in_the_ending": 1, "outer_planes_before_relaxing": "Cu, Cu₂O₂ at 1.5 Å, Cu₂ at 3.0 Å (the cut goes through a plane of Cu₂, and leaves it partly filled, with Cu)", "on_the_relaxed_bare_face": "each element's outermost atom lies at a depth of 0.0 Å for Cu and 0.0 Å for O", "hse06_gap_eV": 1.95, "r2scan_rvv10_gap_without_spin_orbit_coupling_eV": 0.79, "spin_orbit_coupling_included": true, "bare_ionisation_energy_eV": 5.49, "bare_electron_affinity_eV": 3.54}, "film": {"formula": "Cu2HgSiTe4", "space_group": "I-42m", "lattice_lengths_A": [6.121, 6.121, 11.793], "face": "(110)", "cells_in_the_ending": 1, "outer_planes_before_relaxing": "CuTe, HgSiTe₂ at 2.2 Å (the cut goes through a plane of Cu₂Te₂, and leaves it partly filled, with CuTe)", "on_the_relaxed_bare_face": "each element's outermost atom lies at a depth of 0.0 Å for Te, 2.0 Å for Cu, 2.0 Å for Si and 2.6 Å for Hg", "note": "The lattice lengths are the unstrained crystal's, and the bare levels the strained film's.", "hse06_gap_eV": 0.62, "r2scan_rvv10_gap_without_spin_orbit_coupling_eV": 0.3, "spin_orbit_coupling_included": true, "bare_ionisation_energy_eV": 5.41, "bare_electron_affinity_eV": 4.79}, "fit": "1 cell of Cu₂HgSiTe₄(110) on 2 of Cu₂O(110), with [1-1-1] along [1-11], in 50.8 Å² and 144 atoms; the film is strained by +1.7% and −2.1% in the plane and −0.2% along its normal", "values": {"valence_offset_eV": 0.72, "conduction_offset_eV": -0.61, "work_of_separation_J_per_m2": 0.86, "shortest_distance_across_A": 2.01, "interface_dipole_eV": 0.66, "alignment": "straddling (type I), with the lower conduction edge in Cu₂HgSiTe₄ and the higher valence edge in Cu₂HgSiTe₄"}, "standard_errors": {}, "definitions": {"valence_offset_eV": "The film's valence edge less the substrate's.", "conduction_offset_eV": "The film's conduction edge less the substrate's.", "work_of_separation_J_per_m2": "The energy to part the interface into two relaxed slabs, with the film still strained.", "shortest_distance_across_A": "The shortest distance between an atom of the substrate and one of the film.", "interface_dipole_eV": "How far joining raises the film's levels against the substrate's, from where a common vacuum level puts them."}, "search": ["the learned potential PET-MAD, with D3's dispersion, relaxed 32 placings, and has a work of separation of 1.33 J/m² for this one, against its own bare slabs", "Cu₂O ends, before relaxing and in one cell of its face, in Cu, Cu₂O₂ at 1.5 Å, Cu₂ at 3.0 Å (the cut goes through a plane of Cu₂, and leaves it partly filled, with Cu)", "Cu₂HgSiTe₄ ends, before relaxing and in one cell of its face, in CuTe, HgSiTe₂ at 2.2 Å (the cut goes through a plane of Cu₂Te₂, and leaves it partly filled, with CuTe)"], "other_endings": [], "bonding": "shortest distance across 2.01 Å (Cu–O, the film's atom first); contacts within 1.17 times their covalent radii and 0.7 Å of both atoms' shortest: Cu–O 2.0 per nm² at 2.01 Å, Te–Cu 7.9 per nm² at 2.46–2.83 Å, Cu–Cu 3.9 per nm² at 2.52 Å, Si–Cu 2.0 per nm² at 2.71 Å, Hg–Cu 3.9 per nm² at 2.75–2.87 Å", "structure": {"cell_A": [[4.24, 5.996, 0.0], [-4.24, 5.996, 0.0], [0.0, 0.0, 64.0]], "symbols": "Cu Cu Cu O O Cu Cu Cu Cu O O Cu Cu Cu Cu O O Cu Cu Cu Cu O O Cu Cu Cu Cu O O Cu Cu Cu Cu O O Cu Cu Cu Cu O O Cu Cu Cu Cu O O Cu Cu Cu Cu O O Cu Cu Cu Cu O O Cu Cu Cu Cu O O Cu Cu Cu Cu O O Cu Cu Cu Cu O O Cu Cu Cu Cu O O Cu Cu Cu Cu O O Cu Cu Cu Cu O O Cu Cu Te Hg Si Te Te Te Cu Cu Te Hg Si Te Te Te Cu Cu Te Hg Si Te Te Te Cu Cu Te Hg Si Te Te Te Cu Cu Te Hg Si Te Te Te Cu Cu Te Hg Si Te Te Te Cu", "substrate_atoms": 96, "positions_from_the_learned_potential_A": [[1.82, 3.0, 7.47], [-0.88, 10.59, 8.28], [-0.88, 7.41, 8.28], [0.05, 3.0, 8.12], [-1.99, 6.0, 8.15], [-3.1, 6.0, 9.6], [0.92, 3.0, 9.78], [-1.0, 7.51, 11.14], [-1.0, 10.48, 11.14], [-4.19, 6.0, 11.1], [-2.09, 9.0, 11.16], [1.06, 3.0, 12.62], [-3.18, 6.0, 12.62], [3.18, 4.5, 14.12], [-1.06, 7.49, 14.12], [0.0, 3.0, 14.12], [-2.12, 6.0, 14.12], [-3.18, 6.0, 15.62], [1.06, 3.0, 15.62], [-1.06, 7.49, 17.12], [3.18, 4.5, 17.12], [0.0, 0.0, 17.12], [2.12, 3.0, 17.12], [1.06, 3.0, 18.62], [-3.18, 6.0, 18.62], [3.18, 4.5, 20.11], [-1.06, 7.49, 20.11], [0.0, 3.0, 20.11], [-2.12, 6.0, 20.11], [-3.18, 6.0, 21.61], [1.06, 3.0, 21.61], [-1.06, 7.49, 23.11], [3.18, 4.5, 23.11], [0.0, 0.0, 23.11], [2.12, 3.0, 23.11], [1.06, 3.0, 24.61], [-3.18, 6.0, 24.61], [3.17, 4.51, 26.09], [-1.06, 7.52, 26.08], [-0.03, 3.0, 26.08], [-2.1, 6.01, 26.08], [-3.16, 5.99, 27.58], [1.12, 2.99, 27.51], [-0.97, 7.52, 28.99], [-1.03, 10.48, 28.88], [0.01, 11.96, 29.05], [-2.03, 8.98, 28.93], [1.15, 5.91, 30.72], [1.82, 9.0, 7.47], [-0.88, 4.6, 8.28], [-0.88, 1.41, 8.28], [0.05, 9.0, 8.12], [2.24, 6.0, 8.15], [1.14, 6.0, 9.6], [0.92, 8.99, 9.78], [-1.0, 1.52, 11.14], [-1.0, 4.49, 11.14], [0.05, 6.0, 11.1], [-2.09, 3.0, 11.16], [1.06, 8.99, 12.62], [1.06, 6.0, 12.62], [-1.06, 4.5, 14.12], [3.18, 7.49, 14.12], [0.0, 8.99, 14.12], [2.12, 6.0, 14.12], [1.06, 6.0, 15.62], [1.06, 8.99, 15.62], [3.18, 7.49, 17.12], [-1.06, 4.5, 17.12], [0.0, 6.0, 17.12], [-2.12, 3.0, 17.12], [1.06, 8.99, 18.62], [1.06, 6.0, 18.62], [-1.06, 4.5, 20.11], [-1.06, 1.5, 20.11], [0.0, 8.99, 20.11], [2.12, 6.0, 20.11], [1.06, 6.0, 21.61], [1.06, 8.99, 21.61], [3.18, 7.49, 23.11], [-1.06, 4.5, 23.11], [0.0, 6.0, 23.11], [-2.12, 3.0, 23.11], [1.06, 8.99, 24.61], [1.06, 6.0, 24.61], [-1.05, 4.52, 26.09], [3.17, 7.5, 26.1], [-0.0, 9.01, 26.09], [2.11, 6.0, 26.11], [1.13, 6.01, 27.66], [1.02, 9.03, 27.62], [-1.05, 1.51, 28.94], [-1.05, 4.58, 28.86], [0.08, 6.01, 29.16], [-2.09, 3.06, 29.03], [-3.06, 5.92, 30.58], [-1.29, 9.58, 55.68], [0.36, 8.03, 56.53], [-3.85, 6.4, 53.73], [0.07, 6.82, 54.42], [2.07, 5.23, 54.12], [-1.7, 4.99, 54.57], [0.11, 8.33, 52.34], [-2.1, 3.94, 52.25], [2.23, 3.72, 52.06], [0.04, 2.45, 51.89], [0.08, 6.8, 49.95], [0.07, 0.8, 49.96], [-2.22, 5.17, 49.96], [2.37, 5.15, 49.96], [0.05, 2.4, 47.98], [2.17, 3.8, 47.79], [-2.06, 3.81, 47.8], [0.06, 8.39, 47.61], [0.08, 0.8, 45.63], [0.07, 6.79, 45.64], [2.02, 5.17, 45.64], [-1.87, 5.15, 45.64], [0.05, 8.39, 43.66], [-2.06, 3.8, 43.47], [2.18, 3.81, 43.48], [0.06, 2.4, 43.3], [0.08, 6.8, 41.31], [0.07, 0.8, 41.32], [-2.22, 5.17, 41.32], [2.37, 5.15, 41.32], [0.05, 2.4, 39.34], [2.17, 3.8, 39.16], [-2.06, 3.81, 39.16], [0.06, 8.39, 38.98], [0.08, 0.8, 36.99], [0.07, 6.79, 37.0], [2.02, 5.17, 37.0], [-1.87, 5.15, 37.0], [0.06, 8.24, 34.9], [-2.12, 3.74, 34.84], [2.23, 3.78, 34.85], [0.07, 2.42, 34.79], [0.03, 8.22, 31.6], [0.12, 0.74, 32.88], [-1.91, 5.39, 32.78], [2.5, 5.07, 32.59], [0.37, 2.51, 31.15], [-2.08, 3.61, 30.97]], "relaxed_positions_A": [[1.82, 3.0, 7.47], [-0.88, 10.59, 8.28], [-0.88, 7.41, 8.28], [0.05, 3.0, 8.12], [-1.99, 6.0, 8.15], [-3.1, 6.0, 9.6], [0.92, 3.0, 9.78], [-1.0, 7.51, 11.14], [-1.0, 10.48, 11.14], [-4.19, 6.0, 11.1], [-2.09, 9.0, 11.16], [1.06, 3.0, 12.62], [-3.18, 6.0, 12.62], [3.18, 4.5, 14.12], [-1.06, 7.49, 14.12], [0.0, 3.0, 14.12], [-2.12, 6.0, 14.12], [-3.18, 6.0, 15.62], [1.06, 3.0, 15.62], [-1.06, 7.49, 17.12], [3.18, 4.5, 17.12], [0.0, 0.0, 17.12], [2.12, 3.0, 17.12], [1.06, 3.0, 18.62], [-3.18, 6.0, 18.62], [3.18, 4.5, 20.11], [-1.06, 7.49, 20.11], [0.0, 3.0, 20.11], [-2.12, 6.0, 20.11], [-3.18, 6.0, 21.61], [1.06, 3.0, 21.61], [-1.06, 7.49, 23.11], [3.18, 4.5, 23.11], [0.0, 0.0, 23.11], [2.12, 3.0, 23.11], [1.06, 3.0, 24.61], [-3.18, 6.0, 24.61], [3.18, 4.51, 26.1], [-1.05, 7.51, 26.09], [-0.02, 2.99, 26.09], [-2.1, 6.01, 26.09], [-3.18, 5.98, 27.58], [1.13, 2.98, 27.52], [-0.96, 7.52, 29.03], [-1.02, 10.47, 28.92], [0.01, 11.96, 29.06], [-2.03, 8.98, 28.95], [1.19, 5.95, 30.71], [1.82, 9.0, 7.47], [-0.88, 4.6, 8.28], [-0.88, 1.41, 8.28], [0.05, 9.0, 8.12], [2.24, 6.0, 8.15], [1.14, 6.0, 9.6], [0.92, 8.99, 9.78], [-1.0, 1.52, 11.14], [-1.0, 4.49, 11.14], [0.05, 6.0, 11.1], [-2.09, 3.0, 11.16], [1.06, 8.99, 12.62], [1.06, 6.0, 12.62], [-1.06, 4.5, 14.12], [3.18, 7.49, 14.12], [0.0, 8.99, 14.12], [2.12, 6.0, 14.12], [1.06, 6.0, 15.62], [1.06, 8.99, 15.62], [3.18, 7.49, 17.12], [-1.06, 4.5, 17.12], [0.0, 6.0, 17.12], [-2.12, 3.0, 17.12], [1.06, 8.99, 18.62], [1.06, 6.0, 18.62], [-1.06, 4.5, 20.11], [-1.06, 1.5, 20.11], [0.0, 8.99, 20.11], [2.12, 6.0, 20.11], [1.06, 6.0, 21.61], [1.06, 8.99, 21.61], [3.18, 7.49, 23.11], [-1.06, 4.5, 23.11], [0.0, 6.0, 23.11], [-2.12, 3.0, 23.11], [1.06, 8.99, 24.61], [1.06, 6.0, 24.61], [-1.06, 4.5, 26.11], [3.16, 7.49, 26.12], [-0.0, 9.01, 26.09], [2.1, 6.0, 26.11], [1.11, 6.04, 27.66], [1.02, 9.04, 27.63], [-1.04, 1.51, 29.02], [-1.07, 4.57, 28.9], [0.07, 6.0, 29.17], [-2.11, 3.04, 29.06], [-2.98, 5.91, 30.54], [-1.27, 9.57, 55.7], [0.37, 8.03, 56.55], [-3.84, 6.39, 53.75], [0.09, 6.81, 54.44], [2.09, 5.22, 54.15], [-1.68, 4.98, 54.6], [0.13, 8.33, 52.36], [-2.08, 3.93, 52.27], [2.25, 3.71, 52.09], [0.05, 2.44, 51.91], [0.1, 6.79, 49.98], [0.09, 0.79, 49.98], [-2.2, 5.16, 49.98], [2.38, 5.14, 49.98], [0.07, 2.39, 48.0], [2.19, 3.79, 47.82], [-2.05, 3.8, 47.82], [0.07, 8.39, 47.64], [0.1, 0.79, 45.66], [0.09, 6.78, 45.66], [2.04, 5.16, 45.66], [-1.85, 5.14, 45.66], [0.07, 8.38, 43.68], [-2.05, 3.79, 43.5], [2.19, 3.8, 43.5], [0.07, 2.39, 43.32], [0.1, 6.79, 41.34], [0.09, 0.79, 41.34], [-2.2, 5.16, 41.34], [2.38, 5.14, 41.34], [0.07, 2.39, 39.36], [2.19, 3.79, 39.18], [-2.05, 3.8, 39.19], [0.07, 8.39, 39.0], [0.1, 0.79, 37.02], [0.09, 6.78, 37.02], [2.04, 5.16, 37.02], [-1.85, 5.14, 37.02], [0.06, 8.26, 34.95], [-2.1, 3.74, 34.88], [2.21, 3.77, 34.88], [0.06, 2.38, 34.78], [-0.02, 8.24, 31.65], [0.12, 0.69, 32.87], [-1.9, 5.35, 32.81], [2.47, 5.02, 32.6], [0.35, 2.52, 31.19], [-2.09, 3.6, 30.99]], "largest_force_eV_per_A": 0.025}, "notes_on_the_results": {"warnings": ["Cu₂O's bare levels, and so the dipole, are those of its partly filled plane, and may be far from a real surface's. So may the line-up, where the crystals hardly bond.", "Cu₂HgSiTe₄'s bare levels, and so the dipole, are those of its partly filled plane, and may be far from a real surface's. So may the line-up, where the crystals hardly bond.", "The joined cell has next to no gap in r²SCAN, so the offsets depend on how the states there are filled.", "The joined cell has rearranged, moving an atom of Hg in Cu₂HgSiTe₄ by 1.8 Å, and another search could end elsewhere.", "Alone, the slab of Cu₂O has rearranged, moving an atom of Cu by 2.0 Å. Its bare levels are that slab's, and the work is measured against it.", "Alone, the slab of Cu₂HgSiTe₄ has rearranged, moving an atom of Cu by 2.4 Å. Its bare levels are that slab's, and the work is measured against it.", "The method joins the film to the table's slab again only where under 0.5 J/m² of work is left, so this joined cell is the search's own, and may not be the lowest. A lower one would have a higher work, and could have another line-up and dipole.", "The comparison with measurements had each search's own bare slabs and joined cell, so it doesn't test a work that is found this way.", "The comparison with measurements had no search of the whole zone, and took every spin–orbit shift from r²SCAN, so it doesn't test how the edges of Cu₂HgSiTe₄ are found here."]}, "run_times": ["structure search with the learned potential PET-MAD and D3 (144 atoms): 376 s on 16 vCPUs (AMD EPYC).", "r²SCAN+rVV10 potentials and edges of a bulk crystal in our DFT code, 2 runs (6 to 8 atoms): 6 to 10 s each on 16 vCPUs (AMD EPYC).", "HSE06 band edges of a bulk crystal in our DFT code, 2 runs (6 to 8 atoms): 9 to 24 s each on 16 vCPUs (AMD EPYC).", "r²SCAN+rVV10 relaxation of a slab in our DFT code, 3 runs (48 to 144 atoms): 40 to 302 s each on 16 vCPUs (AMD EPYC).", "r²SCAN+rVV10 single point of a slab in our DFT code, 3 runs (48 to 144 atoms): 51 to 671 s each on 16 vCPUs (AMD EPYC).", "r²SCAN+rVV10 single point of the table's slab in our DFT code (96 atoms): 112 s on 16 vCPUs (AMD EPYC).", "HSE06 band edges of Cu₂O, at listed points and over the zone, in our DFT code (6 atoms): 9 s on 16 vCPUs (AMD EPYC).", "HSE06 band edges of Cu₂HgSiTe₄, at listed points and over the zone, in our DFT code (8 atoms): 18 s on 16 vCPUs (Intel Xeon).", "HSE06 band edges of Cu₂HgSiTe₄ over the zone, without and with spin–orbit coupling, each started from r²SCAN, in our DFT code (8 atoms): 252 s on 16 vCPUs (Intel Xeon)."]}